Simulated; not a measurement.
{"series": "added H (4/3 for each (1×1) cell), on bare (10-10) faces of the class: nitride", "what_changes": "the material, and with it the slab's cell and thickness", "about": "These values are gathered from the members' own records, and the series may have further members that aren't given here. A pair of members is compared in the methods that have both. The methods disagree on it if two put it in opposite orders, each by more than any stated margin, and it's otherwise too close to tell if one is within that margin. Signs are counted likewise. A percentage is null where the mean size is within the margin. Agreement between methods doesn't show that they're right.", "quantities": [{"quantity": "the mean energy of 1/2 H₂(g) → H(surface), in eV", "methods_and_checks": ["r²SCAN+rVV10, on the lowest structures that a search on learned potentials and DFT's relaxations found. A mean or a change counts from the starting surface. RPBE, rev-vdW-DF2 and HSE06 are single points on the r²SCAN+rVV10 structures and lattice, and of those only rev-vdW-DF2 has dispersion. The cell keeps the untreated lattice, so a modified layer can be strained. Energies have no zero-point, thermal or spin–orbit terms, and none is a barrier. These values haven't been checked against measurements."], "members": [{"member": "bare AlN(10-10), at 8.6 per nm²", "note": "The added atoms lie on the surface, and break none of its back bonds.", "r²SCAN+rVV10": -0.9, "RPBE": -0.74, "rev-vdW-DF2": -0.82, "HSE06": -0.89}, {"member": "bare GaN(10-10), at 8.1 per nm²", "note": "The added atoms lie on the surface, and break none of its back bonds.", "r²SCAN+rVV10": -0.98, "RPBE": -0.8, "rev-vdW-DF2": -0.89, "HSE06": -0.98}], "agreement": {"margin": 0.03, "all methods": {"on_each_member's_sign": {"agree": 2, "disagree": 0}, "on_each_pair's_order": {"agree": 1, "disagree": 0}}, "RPBE against r²SCAN+rVV10": {"on_each_member's_sign": {"agree": 2, "disagree": 0}, "on_each_pair's_order": {"agree": 1, "disagree": 0}, "mean_difference": 0.17, "mean_absolute_difference_as_percent_of_the_mean_size": 18.1, "mean_absolute_difference_in_changes_between_members_as_percent_of_their_mean_size": 25.0}, "rev-vdW-DF2 against r²SCAN+rVV10": {"on_each_member's_sign": {"agree": 2, "disagree": 0}, "on_each_pair's_order": {"agree": 1, "disagree": 0}, "mean_difference": 0.085, "mean_absolute_difference_as_percent_of_the_mean_size": 9.0, "mean_absolute_difference_in_changes_between_members_as_percent_of_their_mean_size": 12.5}, "HSE06 against r²SCAN+rVV10": {"on_each_member's_sign": {"agree": 2, "disagree": 0}, "on_each_pair's_order": {"agree": 1, "disagree": 0}, "mean_difference": 0.005, "mean_absolute_difference_as_percent_of_the_mean_size": 0.5, "mean_absolute_difference_in_changes_between_members_as_percent_of_their_mean_size": 12.5}}}, {"quantity": "the rise of the vacuum level over the slab's inside, in eV", "methods_and_checks": ["r²SCAN+rVV10, on the lowest structures that a search on learned potentials and DFT's relaxations found. A mean or a change counts from the starting surface. RPBE, rev-vdW-DF2 and HSE06 are single points on the r²SCAN+rVV10 structures and lattice, and of those only rev-vdW-DF2 has dispersion. The cell keeps the untreated lattice, so a modified layer can be strained. Energies have no zero-point, thermal or spin–orbit terms, and none is a barrier. These values haven't been checked against measurements."], "members": [{"member": "bare AlN(10-10), at 8.6 per nm²", "r²SCAN+rVV10": 0.8, "RPBE": 0.81, "rev-vdW-DF2": 0.7, "HSE06": 0.85}, {"member": "bare GaN(10-10), at 8.1 per nm²", "r²SCAN+rVV10": -0.08, "RPBE": -0.01, "rev-vdW-DF2": -0.14, "HSE06": 0.02}], "agreement": {"margin": 0.03, "all methods": {"on_each_member's_sign": {"agree": 1, "disagree": 0, "too_close_to_tell": 1}, "on_each_pair's_order": {"agree": 1, "disagree": 0}}, "RPBE against r²SCAN+rVV10": {"on_each_member's_sign": {"agree": 1, "disagree": 0, "too_close_to_tell": 1}, "on_each_pair's_order": {"agree": 1, "disagree": 0}, "mean_difference": 0.04, "mean_absolute_difference_as_percent_of_the_mean_size": 9.1, "mean_absolute_difference_in_changes_between_members_as_percent_of_their_mean_size": 6.8}, "rev-vdW-DF2 against r²SCAN+rVV10": {"on_each_member's_sign": {"agree": 2, "disagree": 0}, "on_each_pair's_order": {"agree": 1, "disagree": 0}, "mean_difference": -0.08, "mean_absolute_difference_as_percent_of_the_mean_size": 18.2, "mean_absolute_difference_in_changes_between_members_as_percent_of_their_mean_size": 4.5}, "HSE06 against r²SCAN+rVV10": {"on_each_member's_sign": {"agree": 1, "disagree": 0, "too_close_to_tell": 1}, "on_each_pair's_order": {"agree": 1, "disagree": 0}, "mean_difference": 0.075, "mean_absolute_difference_as_percent_of_the_mean_size": 17.0, "mean_absolute_difference_in_changes_between_members_as_percent_of_their_mean_size": 5.7}}}]}